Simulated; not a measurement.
{"film": "amorphous In–Ga oxide (In:Ga = 2:1)", "defect": "two H in an oxygen vacancy", "series": "Pairs of H in oxygen vacancies in amorphous In–Ga oxide (In:Ga = 2:1), from site to site", "method": "Plane-wave PAW DFT in our DFT code, at the one k-point (¼, ¼, ¼) and at the film's own fixed lattice. r²SCAN found the structures, with the middle of a smooth cutoff at 330 eV in the searches and then at 540 eV. HSE06, DD-PBE0 and HISS are single points at those structures, at 510 eV. DD-PBE0 has 1/ε∞ = 0.259 of exact exchange, by the film's calculated ε∞, and HISS is a double range-separated hybrid. An even number of electrons was relaxed without spin, and then tested for a lower magnetic state in r²SCAN, but in the hybrids only at saddles with a narrow gap. \"HSE06, relaxed\" is no single point, but has each structure converged again in HSE06. At each charge DFT relaxed starting structures about the site, and for a full shell that stayed there a learned potential proposed more. The lowest form at the site was taken, which needn't be the lowest in the cell. Where hops were searched, it then settled, step by step, into any lower minimum that it reaches with its electrons kept, either over less than 0.2 eV or, if that minimum is no hop away, by a way no higher than its lowest hop. Values are for the settled form unless they say otherwise. At charge 0 only forms with both H on metals were searched, and others may lie lower. At +2, which was searched less widely, the pair is H₂, or one H on metal with a hydroxyl near it. A hop moves an O or H by over 1.5 Å to another site, or changes what an H is bonded to. It keeps any trapped electrons at every minimum and saddle on its way, and in r²SCAN has a barrier back of at least 0.15 eV. Its barrier is r²SCAN's highest saddle over the start, with no zero-point energy or correction for images. Where it has several, those within 0.1 eV of that one were tested too, and some lower ones, as where its prefactor is large. Its rate adds the waiting time over any of them that lengthens the wait by a quarter or more in some method. An untested one may still be the slowest. A rate is along that one way, and counts no time in any minimum but the start. A hop's end may fall further. A single hop may be undone, so these aren't the activation energies of diffusion. Climbing-image nudged elastic bands (NEBs) ran towards the likeliest neighbouring minima. A saddle was sought at each hump, and any that converged was relaxed down both sides, until saddles, or NEBs with no hump, joined the two ends, or a few rounds had run. The lowest hops found are given, with each sort of end in turn. Rates are from harmonic transition-state theory with quantum modes and no thermal expansion, times Skodje and Truhlar's tunnelling factor for a parabolic barrier. A prefactor is one saddle's rate divided by exp(−barrier/kT), so it includes the zero-point energy, which the barrier leaves out. Every method's rate has r²SCAN's prefactor, in which any other mode within 15 cm⁻¹ of zero counts as 15. The modes are the whole cell's, at the lower cutoff. Structures and charges are r²SCAN's. In, Ga and Zn count as bonded to O within 2.65, 2.35 and 2.5 Å, and to H within 2.45, 2.2 and 2.25. A bond to O is broken or made if it passes that by 0.15 Å on both sides. Coordinates are in Å from the O, the vacant site, the H or the middle of two H.", "film's_making": "The film is modelled by 8 cubic, periodic and stoichiometric cells of 180 atoms, with no surface and no hydrogen of their own. A learned potential cooled each from a melt, at 10 K/ps from 1,900 to 700 K, at no pressure. r²SCAN relaxed the cells to zero pressure, though a cube keeps a shear stress of about 1 GPa, and aged them: it put a vacancy (neutral, and +2) or a proton at each O, or a hydride beside each metal atom, relaxed, undid that and relaxed again, and kept any form that was over 0.04 eV lower with no O–O or metal–metal bond. A wider search can still find lower ones. A sputtered or ALD film isn't made so, and its structure may differ.", "known_errors": "At 34 sites r²SCAN's search was repeated with twice the effort and another seed. Of their 50 lowest barriers, 37 stayed within 0.05 eV. The rest moved by a median of 24%, and three several-fold, mostly as the defect began in another form. At the full cutoff and with opposite finite differences, 12 hops' r²SCAN prefactors moved by 0.08 of a decade (root mean square; 20%), but the harmonic approximation itself wasn't tested. Converged again in cells eight times as large, in r²SCAN at the lower cutoff, 61 barriers moved by 0.10 eV (root mean square; 12% of their mean), and most where the defect rearranges the film widely. Nine more had saddles whose filled level lay over r²SCAN's conduction edge or within 0.3 eV of it, and at least four of those ionised. Even with their electrons kept at the defect, the nine fell by 25% on average (17% in HSE06 at those structures), and two by over 75%. At the same structures, 31 r²SCAN barriers differed in VASP by 0.05 eV (root mean square; 6%). Against the RPA at the same structures, 36 barriers of defects with H were on average 12% lower in r²SCAN, and 7 to 8% in HSE06 and DD-PBE0, while HISS's scattered by 12%. For 24 of bare vacancies, the root mean square difference was 5% in HSE06 and DD-PBE0, 10% in r²SCAN and 14% in HISS.", "lab_check": "We found no measured barrier or rate that is known to be this defect's, so these values are unchecked. Models of films' anneals and transistors' drift that were built on like calculations have missed their tests against measurements.", "cell": {"atoms": "In48 Ga24 O108", "side_Å": 13.11, "film's_density_g/cm³": 6.44}, "site": "cell 8, site 99 (In2Ga2), an O that was chosen at random, apart from its cell's others", "charges": [{"charge": "0", "start": {"vacant_O_site_in_the_perfect_film": {"its_metals_(and_how_many_O_each_has)": "Ga at 1.85 Å (4 O), In at 2.17 Å (6 O), In at 2.18 Å (6 O), Ga at 2.23 Å (5 O)", "Bader_charge_e": -1.32, "electron's_potential_energy_over_the_mean_at_O_eV": -0.34}, "hydrogen_is": "two H on metals", "hydrogen": [{"nearest_O_Å": 2.453, "its_metals": "Ga at 1.53 Å (3 O), In at 2.42 Å (5 O)", "other_H_Å": 2.169, "Bader_charge_e": -0.43}, {"nearest_O_Å": 2.363, "its_metals": "In at 1.81 Å (4 O), In at 2.04 Å (5 O)", "other_H_Å": 2.169, "Bader_charge_e": -0.46}]}, "search": "61 relaxations at neighbouring places, 25 NEBs and 27 saddles", "ionising": "It can give electrons to the conduction band, as it becomes one H on metal and a hydroxyl. In r²SCAN the lowest such way found has its top 1.08 eV over the start. That is only an upper bound, and has no rate, since the band lies well over its true edge at this k-point. That way is lower than any hop that was found at this charge, so in r²SCAN it would probably ionise first.", "hops": [{"hop": "H moves among the metals", "saddles_on_the_way": 2, "H_moves_Å": [2.29, 1.5], "film's_change": {"furthest_move": "O by 1.86 Å", "move_over_0.5_Å": "5 O", "bonds_broken": "4 In–O and 2 Ga–O", "bonds_made": "3 In–O and 1 Ga–O"}, "saddle": {"its_unstable_mode_moves_most": "H", "hydrogen": [{"nearest_O_Å": 2.258, "its_metals": "Ga at 1.56 Å (3 O), Ga at 2.10 Å (4 O)", "other_H_Å": 2.641, "Bader_charge_e": -0.41}, {"nearest_O_Å": 2.589, "its_metals": "In at 2.01 Å (5 O), Ga at 2.07 Å (3 O), In at 2.17 Å (5 O)", "other_H_Å": 2.641, "Bader_charge_e": -0.51}], "atoms_within_3.5_Å_of_the_moving_H_xyz": "H 0.00 0.00 0.00; Ga -0.81 -1.34 -0.01; Ga 0.39 1.94 -0.69; O 0.34 0.71 -2.12; O -1.06 1.99 0.50; O -0.94 -0.82 1.95; O 0.64 -2.10 -0.95; O 1.88 1.52 0.41; In 1.14 -0.55 2.14; H -2.38 -0.48 -1.04; Ga -1.32 1.23 2.25; O 0.60 1.33 2.79; In -2.98 1.47 -0.29; In 1.69 -0.84 -2.76; O 2.86 -1.19 1.27; O -2.06 -2.62 0.37; Ga 3.39 0.43 0.05", "imaginary_wavenumber_cm⁻¹": 262}, "end": {"hydrogen_is": "two H on metals", "hydrogen": [{"nearest_O_Å": 2.216, "its_metals": "Ga at 1.74 Å (3 O), In at 1.88 Å (5 O)", "other_H_Å": 2.919, "Bader_charge_e": -0.45}, {"nearest_O_Å": 2.59, "its_metals": "Ga at 1.73 Å (3 O), In at 2.23 Å (5 O)", "other_H_Å": 2.919, "Bader_charge_e": -0.51}]}, "end_over_the_start_eV": {"r²SCAN": 0.96, "HSE06": 0.95, "DD-PBE0": 0.96, "HISS": 1.07, "HSE06, relaxed": 0.91}, "barrier_eV": {"r²SCAN": 1.13, "HSE06": 1.15, "DD-PBE0": 1.16, "HISS": 1.31, "HSE06, relaxed": 1.15}, "barrier's_range_across_methods": {"eV": 0.18, "percent_of_their_mean": 15}, "zero-point_change_eV": -0.07, "rates": {"100 °C": {"prefactor_THz": 170.0, "log10_of_the_rate_per_second": {"r²SCAN": -1.1, "HSE06": -1.3, "DD-PBE0": -1.5, "HISS": -3.5, "HSE06, relaxed": -1.3}, "range_in_decades": 2.4, "H's_rate_over_D's": 1.6}, "250 °C": {"prefactor_THz": 110.0, "log10_of_the_rate_per_second": {"r²SCAN": 3.1, "HSE06": 3.0, "DD-PBE0": 2.8, "HISS": 1.4, "HSE06, relaxed": 3.0}, "range_in_decades": 1.7, "H's_rate_over_D's": 1.4}, "400 °C": {"prefactor_THz": 90.0, "log10_of_the_rate_per_second": {"r²SCAN": 5.5, "HSE06": 5.4, "DD-PBE0": 5.2, "HISS": 4.1, "HSE06, relaxed": 5.3}, "range_in_decades": 1.3, "H's_rate_over_D's": 1.4}}}, {"hop": "H moves among the metals", "saddles_on_the_way": 2, "H_moves_Å": [0.87, 3.66], "film's_change": {"furthest_move": "O by 2.34 Å", "move_over_0.5_Å": "4 O", "bonds_broken": "3 In–O and 2 Ga–O", "bonds_made": "3 In–O and 1 Ga–O"}, "saddle": {"its_unstable_mode_moves_most": "H", "hydrogen": [{"nearest_O_Å": 2.67, "its_metals": "Ga at 1.62 Å (3 O), In at 2.19 Å (5 O)", "other_H_Å": 2.514, "Bader_charge_e": -0.47}, {"nearest_O_Å": 2.361, "its_metals": "In at 1.86 Å (5 O)", "other_H_Å": 2.514, "Bader_charge_e": -0.46}], "atoms_within_3.5_Å_of_the_moving_H_xyz": "H 0.00 0.00 0.00; In -1.85 -0.23 -0.01; O -0.97 -1.62 -1.42; O 1.87 1.39 0.51; O -1.25 0.71 1.98; H 1.61 -1.09 1.59; In 0.85 0.86 2.23; In 0.52 -2.49 -0.29; In 0.45 -0.25 -2.59; O 1.97 -1.23 -1.28; Ga 2.97 0.29 -0.71; O -2.46 1.89 0.11; O -1.33 0.87 -2.68; O 2.33 1.47 -2.00", "imaginary_wavenumber_cm⁻¹": 360}, "end": {"hydrogen_is": "two H on metals", "hydrogen": [{"nearest_O_Å": 2.646, "its_metals": "Ga at 1.65 Å (3 O), In at 2.23 Å (5 O)", "other_H_Å": 4.142, "Bader_charge_e": -0.49}, {"nearest_O_Å": 2.386, "its_metals": "In at 1.87 Å (5 O), In at 1.97 Å (5 O)", "other_H_Å": 4.142, "Bader_charge_e": -0.44}]}, "end_over_the_start_eV": {"r²SCAN": 0.33, "HSE06": 0.3, "DD-PBE0": 0.31, "HISS": 0.34, "HSE06, relaxed": 0.3}, "barrier_eV": {"r²SCAN": 1.16, "HSE06": 1.16, "DD-PBE0": 1.18, "HISS": 1.31, "HSE06, relaxed": 1.15}, "barrier's_range_across_methods": {"eV": 0.15, "percent_of_their_mean": 13}, "zero-point_change_eV": -0.08, "rates": {"100 °C": {"prefactor_THz": 110.0, "log10_of_the_rate_per_second": {"r²SCAN": -1.6, "HSE06": -1.7, "DD-PBE0": -1.8, "HISS": -3.6, "HSE06, relaxed": -1.5}, "range_in_decades": 2.1, "H's_rate_over_D's": 1.9}, "250 °C": {"prefactor_THz": 68.0, "log10_of_the_rate_per_second": {"r²SCAN": 2.6, "HSE06": 2.6, "DD-PBE0": 2.5, "HISS": 1.2, "HSE06, relaxed": 2.7}, "range_in_decades": 1.5, "H's_rate_over_D's": 1.7}, "400 °C": {"prefactor_THz": 54.0, "log10_of_the_rate_per_second": {"r²SCAN": 5.0, "HSE06": 5.0, "DD-PBE0": 4.9, "HISS": 3.9, "HSE06, relaxed": 5.1}, "range_in_decades": 1.2, "H's_rate_over_D's": 1.6}}}, {"hop": "from two H on metals to H₂", "saddles_on_the_way": 2, "H_moves_Å": [3.09, 1.72], "film's_change": {"furthest_move": "O by 1.74 Å", "move_over_0.5_Å": "5 O", "bonds_broken": "3 In–O and 1 Ga–O", "bonds_made": "2 In–O and 1 Ga–O"}, "saddle": {"its_unstable_mode_moves_most": "H", "hydrogen": [{"nearest_O_Å": 2.559, "its_metals": "Ga at 1.90 Å (3 O), In at 2.16 Å (5 O), In at 2.36 Å (5 O)", "other_H_Å": 0.973, "Bader_charge_e": -0.12}, {"nearest_O_Å": 2.49, "its_metals": "In at 1.90 Å (5 O)", "other_H_Å": 0.973, "Bader_charge_e": -0.28}], "atoms_within_3.5_Å_of_the_moving_H_xyz": "H 0.00 0.00 0.00; H -0.87 -0.15 -0.40; Ga 1.62 -0.59 0.80; In -0.13 2.01 0.78; In -0.57 -1.32 -1.87; O 0.60 -2.09 1.35; O 0.33 2.52 -1.18; O -2.24 1.82 0.38; O 0.96 -0.05 -2.81; Ga 1.63 1.53 -2.10; O -1.84 -2.45 -0.40; O -0.58 1.55 2.83; O 0.88 -2.80 -1.49; O 1.92 -0.17 2.68; O -1.81 0.03 -2.80; O 3.17 -1.26 0.02; O 3.05 1.28 -1.01; In -3.01 0.99 -1.48; O 1.82 2.56 1.52", "imaginary_wavenumber_cm⁻¹": 711}, "end": {"hydrogen_is": "H₂", "hydrogen": [{"nearest_O_Å": 2.176, "other_H_Å": 0.745, "Bader_charge_e": 0.05}, {"nearest_O_Å": 2.393, "other_H_Å": 0.745, "Bader_charge_e": -0.08}], "trapped_electrons": {"of_the_highest_filled_level": "Ga with 3 O has 17% (and gains 0.61 e), In with 4 O has 15% (and gains 0.52 e), In with 5 O has 5% (and gains 0.17 e)", "closest_of_those_metals": "Ga–In at 2.66 Å, against 3.23 in the perfect film"}}, "end_over_the_start_eV": {"r²SCAN": 0.04, "HSE06": 0.05, "DD-PBE0": 0.07, "HISS": 0.27, "HSE06, relaxed": 0.03}, "barrier_eV": {"r²SCAN": 1.52, "HSE06": 1.65, "DD-PBE0": 1.7, "HISS": 2.0, "HSE06, relaxed": 1.65}, "barrier's_range_across_methods": {"eV": 0.48, "percent_of_their_mean": 28}, "zero-point_change_eV": -0.11, "rates": {"100 °C": {"prefactor_THz": 360.0, "log10_of_the_rate_per_second": {"HSE06": -7.8, "DD-PBE0": -8.4, "HISS": -12.4, "HSE06, relaxed": -7.7}, "range_in_decades": 4.7, "H's_rate_over_D's": 2.3}, "250 °C": {"prefactor_THz": 160.0, "log10_of_the_rate_per_second": {"HSE06": -1.7, "DD-PBE0": -2.2, "HISS": -5.0, "HSE06, relaxed": -1.7}, "range_in_decades": 3.4, "H's_rate_over_D's": 1.9}, "400 °C": {"prefactor_THz": 110.0, "log10_of_the_rate_per_second": {"HSE06": 1.6, "DD-PBE0": 1.3, "HISS": -0.9, "HSE06, relaxed": 1.7}, "range_in_decades": 2.6, "H's_rate_over_D's": 1.7}}, "notes": ["At the saddle, in r²SCAN, the highest filled level lies over the conduction edge or within 0.3 eV of it, so in a larger cell the band may take its electrons."]}]}], "note_on_the_runs": "A run of rough relaxations has up to four, with the time of all and the steps of the longest.", "run_times": ["rough r²SCAN relaxations of a search, in our DFT code, 16 runs (181 atoms): 231 to 668 s each on 8 vCPUs (AMD EPYC, Intel Xeon).", "rough r²SCAN bands, with their saddles and descents, in our DFT code, 25 runs (181 atoms): 131 to 2,841 s each on 8 vCPUs (AMD EPYC, Intel Xeon).", "r²SCAN saddle search and single point, in our DFT code, 4 runs (181 atoms): 213 to 364 s each on 8 vCPUs (AMD EPYC, Intel Xeon).", "single points in HSE06, DD-PBE0, HISS, with the search for lower states, in our DFT code, 6 runs (181 atoms): 886 to 5,276 s each on 16 vCPUs (AMD EPYC, Intel Xeon).", "HSE06 saddle search and single point, in our DFT code, 3 runs (181 atoms): 1,037 to 1,673 s each on 16 vCPUs (AMD EPYC, Intel Xeon).", "r²SCAN relaxation and single point, in our DFT code, 3 runs (181 atoms): 314 to 339 s each on 8 vCPUs (Intel Xeon).", "HSE06 relaxation and single point, in our DFT code, 3 runs (181 atoms): 908 to 1,259 s each on 16 vCPUs (Intel Xeon).", "the whole cell's rough r²SCAN force constants, by finite differences, in our DFT code, 4 runs (181 atoms): 15,085 to 30,502 s each on 4 vCPUs (AMD EPYC, Intel Xeon)."]}